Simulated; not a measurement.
{"material": "I-42d AgAlSe₂(101) on F-43m NbRuSb(100)", "family": "junctions of semiconductors and insulators", "design": {"substrate": "NbRuSb", "film": "AgAlSe2", "fit": 1}, "method": "One abrupt interface between two stoichiometric slabs in vacuum, at 0 K, with the film strained to the substrate. Indices are on the axes of each space group's standard setting. Each crystal was relaxed beforehand in r²SCAN+rVV10 in VASP. The learned potential PET-MAD ranked its faces and endings, and with D3 chose the arrangement, and but for magnetic metals and some other magnets set the film's thinning and inner displacements and each slab's far face, which DFT holds as they are. r²SCAN+rVV10 in our DFT code (PAW, 480 eV, dipole correction) relaxed up to 6 Å on each side of the interface, and the same atoms of each slab alone, for up to three pairs of endings. The values are those of the pair with the highest work of separation less the cost of its two cuts, which is the potential's less what the bare slabs gain in DFT. Band edges are those of the unstrained bulk crystals in HSE06, plus any spin–orbit shift from r²SCAN in VASP, lined up by the atoms' potentials in each slab's middle, and followed to the interface along any field there.", "check_against_measurements": {"summary": "The valence offsets were compared with published measurements on 103 pairs, whatever face was measured, and the conduction offsets on 40, many of them derived from measured gaps. They were 0.91 and 0.93 eV off (root mean square). Half of the valence offsets were within 0.38 eV, but 19 missed by over 1 eV, and the worst by 3.9 eV. Sorted afterwards, those with a face that is said to be made neutral by a partly filled plane, or with a warning of a field, did no better than predicting no change, and those with a gap of over 6 eV were about 1.2 eV off. The work and the dipole are unchecked. About a fifth of the library was added after this comparison: most of its magnets, ordered alloys and semimetals, every crystal of over 24 atoms, and those with Pr, Nd or a noble gas.", "properties": {"valence offset": {"bar": "missed, with a mean error in a change of 0.92 eV, against a bar of 0.35 and 1.76 for predicting no change", "least_change_taken_as_resolved": "0.95 eV"}, "conduction offset": {"bar": "missed, with a mean error in a change of 0.70 eV, against a bar of 0.35 and 1.42 for predicting no change", "least_change_taken_as_resolved": "0.95 eV"}}}, "known_limit": "Our DFT code often warns that a k-mesh, which is shifted off Γ, lacks the crystal's symmetry. For 107 bulk crystals with that warning, the HSE06 gaps were within 0.1 eV of VASP's. Its effect on the slabs is untested.", "warnings": ["Nothing tests how far the two crystals would react in time, or whether this interface could be grown. Other faces, endings or oxygen contents can give very different values."], "caution": "Some of these results are doubtful; see the notes after them.", "substrate": {"formula": "NbRuSb", "space_group": "F-43m", "lattice_lengths_A": [6.15, 6.15, 6.15], "face": "(100)", "cells_in_the_ending": 2, "outer_planes_before_relaxing": "Ru, Nb₂Sb₂ at 1.5 Å", "on_the_relaxed_bare_face": "each element's outermost atom lies at a depth of 0.0 Å for Ru, 1.0 Å for Sb and 1.3 Å for Nb", "hse06_gap_eV": 0.99, "r2scan_rvv10_gap_without_spin_orbit_coupling_eV": 0.56, "spin_orbit_coupling_included": true, "bare_ionisation_energy_eV": 4.56, "bare_electron_affinity_eV": 3.56}, "film": {"formula": "AgAlSe2", "space_group": "I-42d", "lattice_lengths_A": [5.976, 5.976, 10.875], "face": "(101)", "cells_in_the_ending": 1, "outer_planes_before_relaxing": "Se, Al at 0.5 Å, Se at 1.1 Å, Al at 1.8 Å", "on_the_relaxed_bare_face": "each element's outermost atom lies at a depth of 0.0 Å for Se, 1.1 Å for Al and 2.9 Å for Ag", "note": "The lattice lengths are the unstrained crystal's, and the bare levels the strained film's.", "hse06_gap_eV": 2.31, "r2scan_rvv10_gap_without_spin_orbit_coupling_eV": 1.78, "spin_orbit_coupling_included": true, "bare_ionisation_energy_eV": 6.41, "bare_electron_affinity_eV": 4.1}, "fit": "2 cells of AgAlSe₂(101) on 4 of NbRuSb(100), with [010] along [001], in 75.6 Å² and 160 atoms; the film is strained by +2.9% and −0.9% in the plane and −1.2% along its normal", "values": {"valence_offset_eV": -0.69, "conduction_offset_eV": 0.63, "work_of_separation_J_per_m2": 1.47, "shortest_distance_across_A": 2.5, "interface_dipole_eV": 1.16, "alignment": "straddling (type I), with the lower conduction edge in NbRuSb and the higher valence edge in NbRuSb"}, "standard_errors": {"work_of_separation_J_per_m2": 0.05, "valence_offset_eV": 0.09, "conduction_offset_eV": 0.09, "interface_dipole_eV": 0.02, "shortest_distance_across_A": 0.05}, "definitions": {"valence_offset_eV": "The film's valence edge less the substrate's.", "conduction_offset_eV": "The film's conduction edge less the substrate's.", "work_of_separation_J_per_m2": "The energy to part the interface into two relaxed slabs, with the film still strained.", "shortest_distance_across_A": "The shortest distance between an atom of the substrate and one of the film.", "interface_dipole_eV": "How far joining raises the film's levels against the substrate's, from where a common vacuum level puts them.", "standard_errors": "Rough allowances for tied endings, a field in a slab, charge in r²SCAN's bands or a semimetal's gap on the k-mesh. They aren't statistical, and leave out the method's own error."}, "search": ["the learned potential PET-MAD, with D3's dispersion, relaxed 32 placings of 2 pairs of endings, and has a work of separation of 1.35 J/m² for this one", "NbRuSb(100) is made neutral by a partly filled outer plane, and ends, before relaxing and in 2 cells of its face, in Ru, Nb₂Sb₂ at 1.5 Å", "AgAlSe₂ ends, before relaxing and in one cell of its face, in Se, Al at 0.5 Å, Se at 1.1 Å, Al at 1.8 Å"], "other_endings": ["in the same DFT with AgAlSe₂ ending in Ag, Se at 0.7 Å, Ag at 1.3 Å, Se at 2.2 Å, which ranks 0.09 J/m² behind: valence offset −0.50 eV, conduction offset +0.81 eV, dipole +1.13 eV and work of separation 1.38 J/m², with a bare ionisation energy of 6.19 eV for AgAlSe₂ and Se–Ru nearest across (its joined cell's furthest atom, of Ag, moved 0.98 Å; less sure, for next to no gap in the joined cell and states deep in a bare slab's gap)", "another pair of endings ties with the first, in this ranking or in the potential's alone, so its values could have come first"], "bonding": "shortest distance across 2.50 Å (Al–Ru, the film's atom first); contacts within 1.17 times their covalent radii and 0.7 Å of both atoms' shortest: Al–Ru 1.3 per nm² at 2.50 Å, Se–Ru 4.0 per nm² at 2.57–2.64 Å, Se–Nb 1.3 per nm² at 2.68 Å, Al–Nb 1.3 per nm² at 2.76 Å", "structure": {"cell_A": [[4.349, 4.349, 0.0], [-8.697, 8.697, 0.0], [0.0, 0.0, 57.6]], "symbols": "Ru Nb Sb Nb Sb Ru Ru Nb Sb Nb Sb Ru Ru Nb Sb Nb Sb Ru Ru Nb Sb Nb Sb Ru Ru Nb Sb Nb Sb Ru Ru Nb Sb Nb Sb Ru Ru Nb Sb Nb Sb Ru Ru Nb Sb Nb Sb Ru Ru Nb Sb Nb Sb Ru Ru Nb Sb Nb Sb Ru Ru Nb Sb Nb Sb Ru Ru Nb Sb Nb Sb Ru Ru Nb Sb Nb Sb Ru Ru Nb Sb Nb Sb Ru Ru Nb Sb Nb Sb Ru Ru Nb Sb Nb Sb Ru Ag Se Ag Se Al Se Al Se Ag Se Ag Se Al Se Al Se Ag Se Ag Se Al Se Al Se Ag Se Ag Se Al Se Al Se Ag Se Ag Se Al Se Al Se Ag Se Ag Se Al Se Al Se Ag Se Ag Se Al Se Al Se Ag Se Ag Se Al Se Al Se", "substrate_atoms": 96, "positions_from_the_learned_potential_A": [[2.18, 4.36, 6.53], [2.18, 2.33, 7.85], [-0.25, 4.35, 7.56], [2.17, 6.37, 7.85], [-8.45, 8.7, 7.56], [0.0, 2.18, 9.27], [0.0, 6.53, 9.27], [-4.33, 4.35, 10.77], [2.18, 6.52, 10.82], [-0.01, 4.35, 10.77], [2.18, 2.18, 10.82], [2.17, 4.35, 12.32], [-2.17, 4.35, 12.32], [2.17, 2.17, 13.86], [0.0, 4.35, 13.86], [2.17, 6.52, 13.86], [0.0, 0.0, 13.86], [-0.0, 2.17, 15.4], [-0.0, 6.52, 15.4], [-4.35, 4.35, 16.94], [2.17, 6.52, 16.94], [0.0, 4.35, 16.94], [2.17, 2.17, 16.94], [2.17, 4.35, 18.47], [-2.17, 4.35, 18.47], [-2.17, 6.52, 20.01], [0.0, 4.35, 20.01], [-2.17, 2.17, 20.01], [0.0, 0.0, 20.01], [0.0, 2.17, 21.55], [0.0, 6.52, 21.55], [-4.35, 4.35, 23.08], [2.17, 6.52, 23.08], [0.0, 4.35, 23.08], [2.17, 2.17, 23.08], [2.17, 4.35, 24.62], [-2.17, 4.35, 24.62], [-2.17, 6.52, 26.17], [-0.0, 4.33, 26.14], [2.17, 6.51, 26.19], [-0.0, 0.02, 26.13], [-0.01, 2.17, 27.72], [-0.0, 6.49, 27.72], [-8.55, 8.68, 29.19], [2.2, 6.32, 29.33], [-0.15, 4.32, 29.19], [2.21, 2.28, 29.24], [-2.43, 4.34, 30.57], [-2.17, 8.71, 6.53], [-2.17, 6.68, 7.85], [-4.59, 8.7, 7.56], [-2.17, 10.72, 7.85], [-4.1, 4.35, 7.56], [-4.35, 6.53, 9.27], [-4.35, 10.87, 9.27], [-8.68, 8.7, 10.77], [-2.17, 10.86, 10.82], [-4.36, 8.7, 10.77], [-2.17, 6.53, 10.82], [-2.17, 8.7, 12.32], [-6.52, 8.7, 12.32], [-2.17, 6.52, 13.86], [-4.35, 8.7, 13.86], [-2.17, 10.87, 13.86], [-4.35, 4.35, 13.86], [-4.35, 6.52, 15.4], [-4.35, 10.87, 15.4], [0.0, 0.0, 16.94], [-2.17, 10.87, 16.94], [-4.35, 8.7, 16.94], [-2.17, 6.52, 16.94], [-2.17, 8.7, 18.47], [-6.52, 8.7, 18.47], [2.17, 2.17, 20.01], [-4.35, 8.7, 20.01], [-6.52, 6.52, 20.01], [-4.35, 4.35, 20.01], [-4.35, 6.52, 21.55], [-4.35, 10.87, 21.55], [0.0, 0.0, 23.08], [-2.17, 10.87, 23.08], [-4.35, 8.7, 23.08], [-2.17, 6.52, 23.08], [-2.17, 8.7, 24.62], [-6.52, 8.7, 24.62], [2.17, 2.18, 26.15], [-4.35, 8.7, 26.13], [-6.52, 6.52, 26.13], [0.01, 8.68, 26.15], [-4.33, 6.53, 27.68], [-4.36, 10.9, 27.64], [-4.33, 4.33, 29.19], [-2.2, 10.77, 29.18], [-4.35, 8.72, 29.14], [-2.18, 6.67, 29.37], [-6.17, 8.68, 30.62], [-0.8, 7.33, 50.49], [-3.17, 7.02, 51.07], [-2.82, 9.18, 49.65], [-3.11, 3.63, 49.25], [-3.41, 6.04, 48.95], [-5.68, 6.4, 48.21], [-6.15, 8.66, 47.57], [-1.97, 6.65, 47.09], [-2.29, 9.15, 46.28], [-4.87, 9.22, 45.63], [-2.77, 5.28, 44.97], [-5.28, 5.62, 44.15], [-5.46, 7.97, 43.68], [-1.2, 6.22, 43.04], [-1.63, 8.49, 42.4], [-3.98, 8.66, 41.93], [-2.14, 4.65, 41.11], [-0.37, 9.06, 40.46], [-4.79, 7.3, 39.8], [-0.77, 5.47, 38.98], [-0.95, 7.81, 38.51], [-3.22, 8.24, 37.87], [-3.65, 10.5, 37.23], [-3.82, 4.16, 36.76], [-4.15, 6.69, 35.87], [-6.78, 6.82, 35.31], [-0.28, 6.89, 34.85], [-2.58, 7.6, 33.85], [-2.98, 9.91, 33.37], [-3.09, 3.68, 32.94], [-3.29, 6.01, 32.22], [-5.6, 6.65, 32.1], [-7.32, 9.51, 50.49], [3.36, 4.85, 51.07], [-0.65, 2.65, 49.65], [-5.28, 10.15, 49.25], [3.11, 3.86, 48.95], [0.84, 4.22, 48.21], [0.37, 6.49, 47.57], [-8.49, 8.82, 47.09], [-0.12, 2.63, 46.28], [1.65, 7.05, 45.63], [-4.95, 11.8, 44.97], [1.24, 3.45, 44.15], [1.06, 5.79, 43.68], [-7.72, 8.4, 43.04], [0.54, 1.96, 42.4], [-1.8, 2.14, 41.93], [-4.31, 11.17, 41.11], [1.81, 2.54, 40.46], [1.73, 5.12, 39.8], [-7.3, 7.64, 38.98], [1.22, 1.29, 38.51], [-1.04, 1.72, 37.87], [-1.47, 3.98, 37.23], [-5.99, 10.68, 36.76], [2.58, 4.52, 35.83], [-0.07, 4.38, 35.34], [-6.68, 9.43, 34.5], [-0.5, 0.91, 33.64], [-0.77, 3.26, 33.35], [-5.19, 10.29, 32.46], [3.15, 4.0, 31.63], [0.63, 4.34, 31.73]], "relaxed_positions_A": [[2.18, 4.36, 6.53], [2.18, 2.33, 7.85], [-0.25, 4.35, 7.56], [2.17, 6.37, 7.85], [-8.45, 8.7, 7.56], [0.0, 2.18, 9.27], [0.0, 6.53, 9.27], [-4.33, 4.35, 10.77], [2.18, 6.52, 10.82], [-0.01, 4.35, 10.77], [2.18, 2.18, 10.82], [2.17, 4.35, 12.32], [-2.17, 4.35, 12.32], [2.17, 2.17, 13.86], [0.0, 4.35, 13.86], [2.17, 6.52, 13.86], [0.0, 0.0, 13.86], [0.0, 2.17, 15.4], [0.0, 6.52, 15.4], [-4.35, 4.35, 16.94], [2.17, 6.52, 16.94], [0.0, 4.35, 16.94], [2.17, 2.17, 16.94], [2.17, 4.35, 18.47], [-2.17, 4.35, 18.47], [-2.17, 6.52, 20.01], [0.0, 4.35, 20.01], [-2.17, 2.17, 20.01], [0.0, 0.0, 20.01], [0.0, 2.17, 21.55], [0.0, 6.52, 21.55], [-4.35, 4.35, 23.08], [2.17, 6.52, 23.08], [0.0, 4.35, 23.08], [2.17, 2.17, 23.08], [2.17, 4.35, 24.62], [-2.17, 4.35, 24.62], [-2.16, 6.53, 26.19], [0.0, 4.35, 26.15], [2.17, 6.52, 26.19], [0.0, 0.02, 26.15], [-0.01, 2.2, 27.71], [0.03, 6.5, 27.72], [-8.67, 8.66, 29.22], [2.23, 6.34, 29.35], [-0.09, 4.32, 29.2], [2.2, 2.23, 29.24], [-2.4, 4.38, 30.57], [-2.17, 8.71, 6.53], [-2.17, 6.68, 7.85], [-4.59, 8.7, 7.56], [-2.17, 10.72, 7.85], [-4.1, 4.35, 7.56], [-4.35, 6.53, 9.27], [-4.35, 10.87, 9.27], [-8.68, 8.7, 10.77], [-2.17, 10.86, 10.82], [-4.36, 8.7, 10.77], [-2.17, 6.53, 10.82], [-2.17, 8.7, 12.32], [-6.52, 8.7, 12.32], [-2.17, 6.52, 13.86], [-4.35, 8.7, 13.86], [-2.17, 10.87, 13.86], [-4.35, 4.35, 13.86], [-4.35, 6.52, 15.4], [-4.35, 10.87, 15.4], [0.0, 0.0, 16.94], [-2.17, 10.87, 16.94], [-4.35, 8.7, 16.94], [-2.17, 6.52, 16.94], [-2.17, 8.7, 18.47], [-6.52, 8.7, 18.47], [2.17, 2.17, 20.01], [-4.35, 8.7, 20.01], [-6.52, 6.52, 20.01], [-4.35, 4.35, 20.01], [-4.35, 6.52, 21.55], [-4.35, 10.87, 21.55], [0.0, 0.0, 23.08], [-2.17, 10.87, 23.08], [-4.35, 8.7, 23.08], [-2.17, 6.52, 23.08], [-2.17, 8.7, 24.62], [-6.52, 8.7, 24.62], [2.17, 2.17, 26.15], [-4.34, 8.69, 26.14], [-6.52, 6.52, 26.14], [0.0, 8.69, 26.17], [-4.32, 6.53, 27.69], [-4.38, 10.88, 27.62], [-4.33, 4.37, 29.26], [-2.22, 10.79, 29.16], [-4.34, 8.72, 29.2], [-2.16, 6.68, 29.34], [-6.2, 8.64, 30.64], [-0.85, 7.3, 50.55], [-3.21, 6.99, 51.12], [-2.86, 9.15, 49.71], [-3.15, 3.6, 49.3], [-3.45, 6.01, 49.01], [-5.73, 6.37, 48.26], [-6.2, 8.64, 47.62], [-2.02, 6.62, 47.15], [-2.34, 9.13, 46.34], [-4.92, 9.19, 45.68], [-2.82, 5.25, 45.03], [-5.32, 5.59, 44.2], [-5.51, 7.94, 43.74], [-1.25, 6.2, 43.1], [-1.68, 8.46, 42.46], [-4.02, 8.63, 41.99], [-2.18, 4.62, 41.17], [-0.41, 9.04, 40.51], [-4.84, 7.27, 39.85], [-0.82, 5.44, 39.03], [-1.0, 7.78, 38.56], [-3.26, 8.21, 37.93], [-3.69, 10.48, 37.28], [-3.86, 4.13, 36.81], [-4.21, 6.68, 35.91], [-6.84, 6.78, 35.35], [-0.29, 6.86, 34.9], [-2.62, 7.55, 33.89], [-3.04, 9.86, 33.4], [-3.15, 3.66, 32.94], [-3.34, 5.98, 32.24], [-5.66, 6.61, 32.11], [-7.37, 9.48, 50.55], [3.31, 4.82, 51.12], [-0.69, 2.62, 49.71], [-5.32, 10.13, 49.3], [3.07, 3.84, 49.01], [0.79, 4.19, 48.26], [0.32, 6.46, 47.62], [-8.54, 8.8, 47.15], [-0.16, 2.6, 46.34], [1.6, 7.02, 45.68], [-4.99, 11.77, 45.03], [1.2, 3.42, 44.2], [1.02, 5.76, 43.74], [-7.77, 8.37, 43.1], [0.5, 1.94, 42.46], [-1.85, 2.11, 41.99], [-4.35, 11.14, 41.17], [1.76, 2.51, 40.51], [1.69, 5.09, 39.85], [-7.34, 7.61, 39.03], [1.17, 1.26, 38.56], [-1.09, 1.69, 37.93], [-1.52, 3.95, 37.28], [-6.04, 10.65, 36.81], [2.49, 4.5, 35.9], [-0.15, 4.35, 35.38], [-6.7, 9.4, 34.56], [-0.55, 0.86, 33.73], [-0.83, 3.2, 33.37], [-5.24, 10.25, 32.49], [3.15, 4.01, 31.67], [0.58, 4.34, 31.79]], "largest_force_eV_per_A": 0.029}, "notes_on_the_results": {"warnings": ["Alone, the slab of NbRuSb has states deep in its gap, as a face that isn't fully reconstructed does. Its bare levels, the dipole and the work may therefore be far from a real surface's, and so may the line-up where the crystals hardly bond.", "The joined cell has next to no gap in r²SCAN, so the offsets depend on how the states there are filled."]}, "run_times": ["structure search with the learned potential PET-MAD and D3 (160 atoms): 321 s on 16 vCPUs (Intel Xeon).", "r²SCAN+rVV10 potentials and edges of a bulk crystal in our DFT code, 2 runs (3 to 8 atoms): 6 to 7 s each on 16 vCPUs (AMD EPYC, Intel Xeon).", "HSE06 band edges of a bulk crystal in our DFT code, 2 runs (3 to 8 atoms): 9 s each on 16 vCPUs (AMD EPYC).", "r²SCAN+rVV10 relaxation of a slab in our DFT code, 5 runs (64 to 160 atoms): 65 to 1,279 s each on 16 vCPUs (AMD EPYC).", "r²SCAN+rVV10 single point of a slab in our DFT code, 5 runs (64 to 160 atoms): 42 to 290 s each on 16 vCPUs (AMD EPYC, Intel Xeon)."]}